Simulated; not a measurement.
{"reaction": "Si(CH3)3(N(CH3)2) + CH3SH → Si(CH3)3(SCH3) + HN(CH3)2", "what": "Protolysis in the gas: the CH3S of CH3SH takes the place of N(CH3)2 on Si, and that leaves with its H.", "about": "One reaction of two uncharged molecules in the gas. The first is a precursor for atomic layer or chemical vapour deposition, a fragment of one or the product of its earlier exchanges, and the other a co-reactant, etchant, by-product or radical that it may meet. Such reactions run where doses overlap, and are only analogues of those on a surface. The reaction was listed by rule, so the same pair may react faster in another way, and its molecules may never have been made. Each is taken as a monomer, though some, such as BH3 and many of Al's, dimerise. Formulas show which atoms are joined, and no multiple bonds.", "method": {"program": "PySCF 2.15.1, in Gaussian basis sets with density fitting. Elements beyond Kr have scalar-relativistic core potentials, and lighter ones no relativity.", "search": "The learned potential OrbMol-v2 searched each molecule's shapes, conformers and spins. It sought the path from random guesses with the bonds half made, and by drawing the free molecules together, and followed each saddle down on both sides. Isomers of one complex are taken to interconvert freely.", "structures": "The lowest few forms of each molecule and the lowest path's saddles were relaxed in ωB97X-D3(BJ), in def2-TZVP with def2-SVP on C and H. So were that path's intermediates, and the reactants' complex and the deepest one where the potential binds them by over 34 kJ/mol, in one whole spin. That functional also gave the harmonic vibrations (by finite differences), the dipoles, the Mayer bond orders and the Hirshfeld charges, whose free atoms are spherical, spin-restricted Hartree–Fock ones.", "energies": "Single points on those structures in def2-TZVPD, with no counterpoise correction. ωB97M-V is the main method, and each molecule has the spin that is lowest in it. Open shells are unrestricted, and so is a singlet saddle, pair's complex or molecule with a partly filled d shell, where ωB97X-D3(BJ) finds that lower. Those states were tested for stability only in that functional, from which the others start. The d⁰ molecules of Cr, Ru and Os were tested too, unless a doubt says otherwise, but are taken as open shells only where all four functionals prefer that by 8 kJ/mol or more, since exact exchange favours it. Other singlet molecules are restricted and untested. r²SCAN has no exact exchange, and usually puts barriers too low. Spin–orbit coupling is left out, but for the levels of free O, OH and halogen atoms, which are from separate first-order PBE0 runs in our DFT code.", "CCSD(T)": "On restricted Hartree–Fock orbitals with a frozen core, in def2-TZVPP, plus MP2's change on going to def2-QZVPP. It isn't extrapolated to a complete basis. Transition metals' outer s and p shells, and the d shells of Ga to Br and In to I, are correlated in these valence bases with no counterpoise correction, which overbinds their saddles and complexes (by up to 26 kJ/mol, or 39%, in a few tests in MP2).", "thermal_terms": "Ideal gases at 1 bar, of rigid rotors with unscaled harmonic vibrations, each in one conformer. The entropy of modes under about 100 cm⁻¹ is damped by Grimme's formula. All the methods share these terms.", "rates": "Transition-state theory from the free reactants over each saddle, with Eckart's tunnelling. That is in series with their meeting, as hard spheres 5 Å across, and with the products' parting, by detailed balance with such a meeting (or for a single product, with its falling apart at kT/h). They're forward rates, in the limit of high pressure, with any complex in a steady state. An error of 10 kJ/mol changes one eightfold at 300 °C. The shared entropies' error can be tenfold too, and isn't in the spread."}, "known_errors": ["Against measurements on small molecules, ωB97M-V missed three of our five marks. Its reaction enthalpies are off by 7 kJ/mol on average (8%) in 27 cases with no transition metal, which passed, and by 20 (24%) in 14 with one, which missed. Its 16 rates of abstraction are off threefold on average, which passed. Its 12 other rates are off twentyfold, and their changes between like cases by 106%, which missed. The worst are its only two of transition metals: Ti(NMe2)4 with NH3 is ten million times too slow, for no known reason, and Fe(CO)4 with H2, which changes spin, 20,000 times too fast. Its 20 activation energies are off by 7 kJ/mol (42%), which missed. In that order CCSD(T), which lacks that Ti case, is off by 6%, 16%, elevenfold, eightfold and 21%. Four more cases have no calculated rate. Nearly all the rates are of silanes and germanes, and none is of Mo, W, Ru, Rh or Ir, nor of an exchange between centres, a silylation, an addition to an oxo or a transfer of O.", "In 47 random cases with a rate, most of them small, a separate search from other random starts gave one over ten times higher in 1 (2%), by 300,000 times, and over ten times lower in 2.", "DFT refines only the potential's lowest saddle for a stage, unless that fails. "], "molecules": {"Si(CH3)3(N(CH3)2)": {"spin": "singlet", "reacting_bonds": ["Si–N 1.74 Å, order 1.07"], "charges_e": ["Si +0.41"], "dipole_D": 0.31, "symmetry_number": 1}, "CH3SH": {"spin": "singlet", "reacting_bonds": ["H–S 1.34 Å, order 0.98"], "dipole_D": 1.59, "symmetry_number": 1}, "Si(CH3)3(SCH3)": {"spin": "singlet", "reacting_bonds": ["Si–S 2.14 Å, order 1.10"], "charges_e": ["Si +0.35"], "dipole_D": 1.82, "symmetry_number": 1}, "HN(CH3)2": {"spin": "singlet", "reacting_bonds": ["H–N 1.01 Å, order 0.98"], "dipole_D": 1.07, "symmetry_number": 1}}, "reaction_enthalpy_at_298_K_kJ_mol": {"ωB97M-V": -4.3, "PW6B95-D3(BJ)": -9.3, "PBE0-D3(BJ)": -12.9, "r²SCAN-D4": -9.3, "CCSD(T)": -5.0, "range": "8.6 kJ/mol, 105% of their mean size", "signs": "agree"}, "of_which_zero_point_kJ_mol": 8.7, "reaction_entropy_at_298_K_J_mol_K": 4.6, "ωB97M-V_reaction_free_energy_at_1_bar_kJ_mol": {"100 °C": -6.1, "200 °C": -6.5, "300 °C": -6.9, "400 °C": -7.2}, "paths": [{"whole_spin": "singlet", "tries": 128, "path": "The lowest found. A lower one may exist.", "stages": [{"saddle_between": "the reactants' complex and the products' complex, by descents on the potential, whose saddle is like this one", "imaginary_mode_cm-1": "66i", "enthalpy_over_the_free_reactants_at_298_K_kJ_mol": {"ωB97M-V": 80.5, "PW6B95-D3(BJ)": 78.7, "PBE0-D3(BJ)": 70.8, "r²SCAN-D4": 74.9, "range": "9.7 kJ/mol, 13% of their mean size", "signs": "agree"}, "of_which_zero_point_kJ_mol": 17.0, "entropy_at_298_K_J_mol_K": -189.3, "parting": ["Si–N 1.93 Å, order 0.70", "H–S 2.07 Å, order 0.24"], "forming": ["Si–S 2.67 Å, order 0.54", "H–N 1.05 Å, order 0.81"], "charge_on_the_first_reactants_atoms_e": 0.27, "structure_Å": "C 0.00 0.00 0.00; H -1.04 -0.30 -0.18; H 0.61 -0.89 0.19; H 0.04 0.66 0.88; N 0.53 0.72 -1.17; C 0.54 -0.11 -2.39; H 0.79 0.52 -3.25; H 1.29 -0.91 -2.29; H -0.45 -0.56 -2.55; Si 2.19 1.65 -0.88; C 2.32 2.64 0.70; H 2.52 3.70 0.46; H 1.38 2.62 1.27; H 3.12 2.25 1.36; C 3.16 0.08 -0.38; H 3.17 -0.72 -1.13; H 4.21 0.39 -0.24; H 2.84 -0.35 0.58; C 3.08 2.15 -2.45; H 2.40 2.27 -3.31; H 3.88 1.45 -2.72; H 3.52 3.15 -2.29; C -0.46 4.08 -0.25; H 0.13 4.71 0.42; H -1.34 4.65 -0.58; H -0.84 3.22 0.35; S 0.50 3.55 -1.69; H -0.04 1.58 -1.39"}]}], "rates": {"°C": [100, 200, 300, 400], "log10_rate_constant_cm3_per_molecule_and_s": {"ωB97M-V": [-27.6, -25.1, -23.4, -22.2], "PW6B95-D3(BJ)": [-27.4, -24.9, -23.3, -22.1], "PBE0-D3(BJ)": [-26.3, -24.0, -22.5, -21.5], "r²SCAN-D4": [-26.8, -24.5, -22.9, -21.8], "range": [1.3, 1.1, 0.9, 0.7]}, "ωB97M-V_log10_chance_per_collision": [-18.2, -15.7, -14.1, -12.9], "ωB97M-V_limited_at_300_°C_by": "a saddle", "ωB97M-V_tunnelling_factor_at_the_highest_saddle": [1.0, 1.0, 1.0, 1.0]}, "doubts": ["Some of these results are doubtful; see the notes after them."], "notes_on_the_results": {"doubts": ["On the potential the singlet saddle's descent towards the products stops in a strained form, about 78 kJ/mol over them. The way between the two wasn't sought, so the barrier may be higher."]}, "run_times": ["search over shapes, conformers and spins, with the learned potential OrbMol-v2, 4 runs (6 to 22 atoms): 18 to 74 s each on 4 vCPUs (AMD EPYC, Intel Xeon).", "ωB97X-D3(BJ) relaxations and vibrations, and single points in four functionals, in PySCF, 2 runs (18 to 22 atoms): 401 to 660 s each on 8 vCPUs (AMD EPYC).", "ωB97X-D3(BJ) relaxations and vibrations, and single points in four functionals, in PySCF, 2 runs (6 to 10 atoms): 39 to 95 s each on 4 vCPUs (AMD EPYC).", "search for a reaction's path, with the learned potential OrbMol-v2, 2 runs (28 atoms): 1,451 to 1,632 s each on 16 vCPUs (AMD EPYC).", "ωB97X-D3(BJ) saddle search and vibrations, and single points in four functionals, in PySCF (28 atoms): 3,970 s on 8 vCPUs (AMD EPYC).", "CCSD(T) in a triple-zeta basis, and MP2 in that and a quadruple-zeta one, in PySCF (22 atoms): 2,165 s on 32 vCPUs (AMD EPYC).", "CCSD(T) in a triple-zeta basis, and MP2 in that and a quadruple-zeta one, in PySCF, 2 runs (6 to 10 atoms): 28 to 91 s each on 4 vCPUs (AMD EPYC).", "CCSD(T) in a triple-zeta basis, and MP2 in that and a quadruple-zeta one, in PySCF (18 atoms): 2,267 s on 16 vCPUs (AMD EPYC)."]}